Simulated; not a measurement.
{"formula": "Sr5VN5", "space_group": "Pbcm", "property": "band gap", "method": {"name": "HSE06, without phonons or spin–orbit coupling, but for the values that name the coupling", "program": "dft", "known_error": "In our tests on 150 semiconductors to which it gave 1 to 4 eV, HSE06 missed the measured gap by 0.3 eV on average, and was up to about 1 eV too narrow in ionic ones."}, "notes": ["Coordinates of k are in the reciprocal axes of the conventional cell."], "values": {"band_gap_eV": 2.33, "gap_type": "indirect, but nearly direct", "valence_top_at": "zone-boundary point k = (0.5, 0, 0)", "conduction_bottom_at": "Γ", "least_direct_gap_eV": 2.35, "least_direct_gap_at": "Γ", "band_gap_with_spin_orbit_eV": 2.33}, "structure": {"cell": {"a": 6.363, "b": 17.513, "c": 7.157}, "sites": [["Sr", "4c", 0.0497, 0.25, 0], ["Sr", "4d", 0.1906, 0.0805, 0.25], ["Sr", "4d", 0.4897, 0.7365, 0.25], ["Sr", "8e", 0.2812, 0.5716, 0.009], ["V", "4d", 0.2965, 0.4076, 0.25], ["N", "4d", 0.0342, 0.451, 0.25], ["N", "4d", 0.1362, 0.6759, 0.25], ["N", "4d", 0.4841, 0.4852, 0.25], ["N", "8e", 0.3598, 0.1511, 0.5408]], "relaxed_in": "r²SCAN", "starting_structure": "a guess, made by putting other elements into another crystal's structure, and relaxing or resizing it with learned potentials"}, "ground_state": {"method": "r²SCAN", "program": "dft", "energy_above_hull_meV_per_atom": 0, "band_gap_eV": 1.78, "magnetic_order": "none"}, "notes_on_the_results": {"notes": ["Spin–orbit coupling doesn't change the gap in r²SCAN on this structure, and so is taken not to change HSE06's."]}, "run_times": {"this_property": ["HSE06 single point with band energies (44 atoms, 12 k-points, bands at 6 k-points): 46 s on 32 vCPUs (AMD EPYC).", "r²SCAN+SOC single point with band energies (44 atoms, 12 k-points, with a search for the band edges over many further k-points): 56 s on 16 vCPUs (AMD EPYC).", "Together these used 39 vCPU-minutes.", "Of these, the runs added for a study of the band edges with spin–orbit coupling (methods run: r²SCAN+SOC) used 15 vCPU-minutes.", "A calculation may also rest on runs that weren't added for it."]}}